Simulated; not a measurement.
{"film": "amorphous In–Mg oxide (In:Mg = 5:1)", "defect": "one H in an oxygen vacancy", "series": "Single H atoms in oxygen vacancies in amorphous In–Mg oxide (In:Mg = 5:1), from site to site", "method": "Plane-wave PAW DFT in our DFT code, at the one k-point (¼, ¼, ¼) and at the film's own fixed lattice. r²SCAN found the structures, with the middle of a smooth cutoff at 330 eV in the searches and then at 540 eV. HSE06, DD-PBE0 and HISS are single points at those structures, at 510 eV. DD-PBE0 has 1/ε∞ = 0.254 of exact exchange, by the film's calculated ε∞, and HISS is a double range-separated hybrid. An even number of electrons was relaxed without spin, and then tested for a lower magnetic state in r²SCAN, but in the hybrids only at saddles with a narrow gap. \"HSE06, relaxed\" is no single point, but has each structure converged again in HSE06. At each charge DFT relaxed starting structures about the site, and for a full shell that stayed there a learned potential proposed more. The lowest form at the site was taken, which needn't be the lowest in the cell. Where hops were searched, it then settled, step by step, into any lower minimum that it reaches with its electrons kept, either over less than 0.2 eV or, if that minimum is no hop away, by a way no higher than its lowest hop. Values are for the settled form unless they say otherwise. Only forms with the H on metal were searched, and a hydroxyl beside trapped electrons may lie lower, as one did by 1.1 eV in r²SCAN in a cell of amorphous SnO₂. Further electrons count as the defect's if a metal within 4.2 Å of the H has a good share of them, so their trap may be a new bond beside it. Some starts at −1 moved metals, an O or the H by 1 to 3 Å to make room for one, and how fast such a form arises is unknown. The learned potential followed up only the first round of those starts, and only where that gave a new or lower form. A hop moves an O or H by over 1.5 Å to another site, or changes what an H is bonded to. It keeps any trapped electrons at every minimum and saddle on its way, and in r²SCAN has a barrier back of at least 0.15 eV. Its barrier is r²SCAN's highest saddle over the start, with no zero-point energy or correction for images. Where it has several, those within 0.1 eV of that one were tested too, and some lower ones, as where its prefactor is large. Its rate adds the waiting time over any of them that lengthens the wait by a quarter or more in some method. An untested one may still be the slowest. A rate is along that one way, and counts no time in any minimum but the start. A hop's end may fall further. A single hop may be undone, so these aren't the activation energies of diffusion. Climbing-image nudged elastic bands (NEBs) ran towards the likeliest neighbouring minima. A saddle was sought at each hump, and any that converged was relaxed down both sides, until saddles, or NEBs with no hump, joined the two ends, or a few rounds had run. The lowest hops found are given, with each sort of end in turn. Rates are from harmonic transition-state theory with quantum modes and no thermal expansion, times Skodje and Truhlar's tunnelling factor for a parabolic barrier. A prefactor is one saddle's rate divided by exp(−barrier/kT), so it includes the zero-point energy, which the barrier leaves out. Every method's rate has r²SCAN's prefactor, in which any other mode within 15 cm⁻¹ of zero counts as 15. The modes are the whole cell's, at the lower cutoff. Structures and charges are r²SCAN's. A metal counts as bonded to O and to H within 2.65 and 2.45 Å for In and 2.65 and 2.45 Å for Mg. A bond to O is broken or made if it passes that by 0.15 Å on both sides. Coordinates are in Å from the O, the vacant site, the H or the middle of two H.", "film's_making": "The film is modelled by 6 cubic and periodic cells of 145 atoms, with no surface and no hydrogen of their own. They're fully oxidised (In at +3, Mg at +2), so no cation dopes them, and they have no carriers. A learned potential cooled each from a melt, at 30 K/ps from 1,900 to 700 K, at no pressure. Its cations began mixed at random, and cells so small can't show whether they would separate. 2 more of this film's cells were dropped for beginning to crystallise. r²SCAN relaxed the cells to zero pressure, though a cube keeps a shear stress, mostly of 1 to 2 GPa, and aged them: it put a vacancy (neutral, and +2) or a proton at each O, or a hydride beside each metal atom, relaxed, undid that and relaxed again, and kept forms that were over 0.04 eV lower with no O–O or metal–metal bond. A wider search can still find lower ones. A sputtered or ALD film isn't made so, and its structure may differ.", "known_errors": "A random sample of defects was repeated, across some tens of amorphous oxides of In or Sn with various other cations. At the same structures, 55 r²SCAN barriers differed in VASP by 0.04 eV (root mean square; 5% of their mean). Against the RPA at the same structures, 227 barriers differed by 14% of their mean in r²SCAN, 8% in HSE06, 7% in DD-PBE0 and 18% in HISS (root mean squares). On average r²SCAN's were 7% lower, and HISS's 7% higher. The following tests are of the same methods in amorphous In–Ga–Zn oxides, and not in this film. At 34 sites r²SCAN's search was repeated with twice the effort and another seed. Of their 50 lowest barriers, 37 stayed within 0.05 eV. The rest moved by a median of 24%, and three several-fold, mostly as the defect began in another form. At the full cutoff and with opposite finite differences, 12 hops' r²SCAN prefactors moved by 0.08 of a decade (root mean square; 20%), but the harmonic approximation itself wasn't tested. Converged again in cells eight times as large, in r²SCAN at the lower cutoff, 61 barriers moved by 0.10 eV (root mean square; 12% of their mean), and most where the defect rearranges the film widely. Nine more had saddles whose filled level lay over r²SCAN's conduction edge or within 0.3 eV of it, and at least four of those ionised. Even with their electrons kept at the defect, the nine fell by 25% on average (17% in HSE06 at those structures), and two by over 75%.", "lab_check": "Nothing that this method gives for defects in this film has been checked against measurements. Against six measured amorphous oxides with Sn or Mg, HSE06's gaps were on average 31% too narrow, and HISS's and DD-PBE0's 12 and 15% off (root mean squares). What follows is of the same method in oxides of In, Ga and Zn alone. We found no measured barrier or rate that is known to be this defect's, so these values are unchecked. Models of films' anneals and transistors' drift that were built on like calculations have missed their tests against measurements.", "cell": {"atoms": "In50 Mg10 O85", "side_Å": 12.41, "film's_density_g/cm³": 6.47}, "site": "cell 1, site 78 (In4), an O that was chosen at random, apart from its cell's others", "charges": [{"charge": "+1", "start": {"vacant_O_site_in_the_perfect_film": {"its_metals_(and_how_many_O_each_has)": "In at 2.18 Å (6 O), In at 2.20 Å (6 O), In at 2.26 Å (6 O), In at 2.32 Å (6 O)", "Bader_charge_e": -1.3, "electron's_potential_energy_over_the_mean_at_O_eV": -0.07}, "hydrogen_is": "H on metal", "hydrogen": [{"nearest_O_Å": 2.615, "its_metals": "In at 2.00 Å (5 O), In at 2.09 Å (5 O), In at 2.37 Å (5 O)", "Bader_charge_e": -0.5}]}, "search": "36 relaxations at neighbouring places, 12 NEBs and 14 saddles", "ionising": "It can give electrons to the conduction band, as it becomes a hydroxyl. In r²SCAN the lowest such way found has its top 1.29 eV over the start. That is only an upper bound, and has no rate, since the band lies well over its true edge at this k-point. That way is lower than any hop that was found at this charge, so in r²SCAN it would probably ionise first.", "hops": [{"hop": "H moves among the metals", "saddles_on_the_way": 1, "H_moves_Å": [3.55], "film's_change": {"furthest_move": "O by 1.69 Å", "move_over_0.5_Å": "2 O and 2 In", "bonds_broken": "3 In–O", "bonds_made": "5 In–O and 1 Mg–O"}, "saddle": {"its_unstable_mode_moves_most": "H", "hydrogen": [{"nearest_O_Å": 2.206, "its_metals": "In at 1.75 Å (5 O)", "Bader_charge_e": -0.34}], "atoms_within_3.5_Å_of_the_moving_H_xyz": "H 0.00 0.00 0.00; In 1.66 0.06 0.53; O -1.41 -1.70 0.01; O 1.06 2.12 -0.42; In -2.01 -0.46 -1.50; O 0.81 -1.99 1.55; O -0.39 0.39 -2.60; In 0.39 -2.72 -0.47; O 2.47 -1.65 -0.41; O -2.95 0.85 -0.14; In -1.12 -1.69 2.32; In -0.45 2.46 -2.00; O -1.72 0.44 2.67; O 1.83 0.38 2.62", "imaginary_wavenumber_cm⁻¹": 226}, "end": {"hydrogen_is": "H on metal", "hydrogen": [{"nearest_O_Å": 2.288, "its_metals": "In at 1.87 Å (4 O), In at 1.96 Å (5 O)", "Bader_charge_e": -0.42}]}, "end_over_the_start_eV": {"r²SCAN": 0.75, "HSE06": 0.82, "DD-PBE0": 0.82, "HISS": 0.96, "HSE06, relaxed": 0.8}, "barrier_eV": {"r²SCAN": 1.31, "HSE06": 1.32, "DD-PBE0": 1.32, "HISS": 1.41, "HSE06, relaxed": 1.32}, "barrier's_range_across_methods": {"eV": 0.1, "percent_of_their_mean": 7}, "zero-point_change_eV": -0.01, "rates": {"100 °C": {"prefactor_THz": 22.0, "log10_of_the_rate_per_second": {"r²SCAN": -4.4, "HSE06": -4.5, "DD-PBE0": -4.5, "HISS": -5.7, "HSE06, relaxed": -4.5}, "range_in_decades": 1.3, "H's_rate_over_D's": 1.1}, "250 °C": {"prefactor_THz": 25.0, "log10_of_the_rate_per_second": {"r²SCAN": 0.8, "HSE06": 0.7, "DD-PBE0": 0.6, "HISS": -0.2, "HSE06, relaxed": 0.7}, "range_in_decades": 0.9, "H's_rate_over_D's": 1.1}, "400 °C": {"prefactor_THz": 27.0, "log10_of_the_rate_per_second": {"r²SCAN": 3.6, "HSE06": 3.6, "DD-PBE0": 3.5, "HISS": 2.9, "HSE06, relaxed": 3.5}, "range_in_decades": 0.7, "H's_rate_over_D's": 1.2}}}, {"hop": "H moves among the metals", "saddles_on_the_way": 1, "H_moves_Å": [4.69], "film's_change": {"furthest_move": "O by 1.00 Å", "move_over_0.5_Å": "12 O and 8 In", "bonds_broken": "8 In–O and 1 Mg–O", "bonds_made": "10 In–O and 1 Mg–O"}, "saddle": {"its_unstable_mode_moves_most": "H", "hydrogen": [{"nearest_O_Å": 2.113, "its_metals": "In at 1.87 Å (5 O), In at 2.04 Å (6 O), In at 2.11 Å (5 O)", "Bader_charge_e": -0.45}], "atoms_within_3.5_Å_of_the_moving_H_xyz": "H 0.00 0.00 0.00; In -1.33 1.18 0.55; In 1.19 0.22 -1.64; In 0.78 -1.19 1.56; O 1.07 -1.73 -0.58; O 0.19 2.23 -0.61; O -0.84 0.05 2.25; O -0.51 0.62 -2.83; O -0.78 -2.61 1.49; In -0.78 -3.11 -0.49; O -2.76 1.69 -0.88", "imaginary_wavenumber_cm⁻¹": 357}, "end": {"hydrogen_is": "H on metal", "hydrogen": [{"nearest_O_Å": 2.595, "its_metals": "In at 1.79 Å (4 O), In at 1.98 Å (5 O)", "Bader_charge_e": -0.44}]}, "end_over_the_start_eV": {"r²SCAN": 0.07, "HSE06": 0.27, "DD-PBE0": 0.28, "HISS": 0.52, "HSE06, relaxed": 0.23}, "barrier_eV": {"r²SCAN": 1.49, "HSE06": 1.53, "DD-PBE0": 1.54, "HISS": 1.68, "HSE06, relaxed": 1.52}, "barrier's_range_across_methods": {"eV": 0.19, "percent_of_their_mean": 12}, "zero-point_change_eV": -0.01, "rates": {"100 °C": {"prefactor_THz": 9.0, "log10_of_the_rate_per_second": {"r²SCAN": -7.2, "HSE06": -7.7, "DD-PBE0": -7.9, "HISS": -9.7, "HSE06, relaxed": -7.5}, "range_in_decades": 2.5, "H's_rate_over_D's": 1.1}, "250 °C": {"prefactor_THz": 10.0, "log10_of_the_rate_per_second": {"r²SCAN": -1.4, "HSE06": -1.8, "DD-PBE0": -1.9, "HISS": -3.2, "HSE06, relaxed": -1.6}, "range_in_decades": 1.8, "H's_rate_over_D's": 1.2}, "400 °C": {"prefactor_THz": 11.0, "log10_of_the_rate_per_second": {"r²SCAN": 1.9, "HSE06": 1.6, "DD-PBE0": 1.5, "HISS": 0.4, "HSE06, relaxed": 1.7}, "range_in_decades": 1.4, "H's_rate_over_D's": 1.2}}}, {"hop": "H moves among the metals", "saddles_on_the_way": 1, "H_moves_Å": [3.53], "film's_change": {"furthest_move": "O by 0.85 Å", "move_over_0.5_Å": "1 O and 1 In", "bonds_broken": "3 In–O", "bonds_made": "3 In–O"}, "saddle": {"its_unstable_mode_moves_most": "H", "hydrogen": [{"nearest_O_Å": 2.182, "its_metals": "In at 1.84 Å (4 O)", "Bader_charge_e": -0.38}], "atoms_within_3.5_Å_of_the_moving_H_xyz": "H 0.00 0.00 0.00; In -1.40 -0.69 -0.96; O 1.51 1.55 0.31; O 0.08 0.02 -2.46; In 0.03 1.96 -1.50; O -1.15 -2.21 0.43; In 2.34 -0.39 0.91; O -2.71 0.34 0.36; O 1.27 -2.15 1.61; O -0.79 3.12 0.06; O -1.29 -0.01 3.13; In 0.51 -3.38 -0.01; In -0.68 -2.08 2.64", "imaginary_wavenumber_cm⁻¹": 308}, "end": {"hydrogen_is": "H on metal", "hydrogen": [{"nearest_O_Å": 2.352, "its_metals": "In at 1.83 Å (4 O), In at 1.89 Å (4 O)", "Bader_charge_e": -0.38}]}, "end_over_the_start_eV": {"r²SCAN": 1.54, "HSE06": 1.47, "DD-PBE0": 1.48, "HISS": 1.51, "HSE06, relaxed": 1.46}, "barrier_eV": {"r²SCAN": 1.83, "HSE06": 1.86, "DD-PBE0": 1.87, "HISS": 2.0, "HSE06, relaxed": 1.87}, "barrier's_range_across_methods": {"eV": 0.17, "percent_of_their_mean": 9}, "zero-point_change_eV": -0.02, "rates": {"100 °C": {"prefactor_THz": 5.4, "log10_of_the_rate_per_second": {"r²SCAN": -12.0, "HSE06": -12.4, "DD-PBE0": -12.5, "HISS": -14.3, "HSE06, relaxed": -12.5}, "range_in_decades": 2.4, "H's_rate_over_D's": 1.3}, "250 °C": {"prefactor_THz": 5.5, "log10_of_the_rate_per_second": {"r²SCAN": -4.9, "HSE06": -5.2, "DD-PBE0": -5.2, "HISS": -6.6, "HSE06, relaxed": -5.3}, "range_in_decades": 1.7, "H's_rate_over_D's": 1.2}, "400 °C": {"prefactor_THz": 5.6, "log10_of_the_rate_per_second": {"r²SCAN": -1.0, "HSE06": -1.2, "DD-PBE0": -1.2, "HISS": -2.3, "HSE06, relaxed": -1.2}, "range_in_decades": 1.3, "H's_rate_over_D's": 1.2}}}]}], "note_on_the_runs": "A run of rough relaxations has up to four, with the time of all and the steps of the longest.", "run_times": ["rough r²SCAN relaxations of a search, in our DFT code, 9 runs (145 atoms): 507 to 1,544 s each on 4 vCPUs (AMD EPYC, Intel Xeon).", "rough r²SCAN bands, with their saddles and descents, in our DFT code, 12 runs (145 atoms): 184 to 5,604 s each on 4 vCPUs (AMD EPYC, Intel Xeon).", "r²SCAN saddle search and single point, in our DFT code, 4 runs (145 atoms): 220 to 532 s each on 8 vCPUs (AMD EPYC, Intel Xeon).", "single points in HSE06, DD-PBE0, HISS, with the search for lower states, in our DFT code, 6 runs (145 atoms): 37 to 44 s each on one H100.", "HSE06 saddle search and single point, in our DFT code, 3 runs (145 atoms): 26 to 29 s each on one H100.", "r²SCAN relaxation and single point, in our DFT code, 3 runs (145 atoms): 113 to 285 s each on 8 vCPUs (AMD EPYC, Intel Xeon).", "HSE06 relaxation and single point, in our DFT code, 3 runs (145 atoms): 21 to 36 s each on one H100.", "the whole cell's rough r²SCAN force constants, by finite differences, in our DFT code, 4 runs (145 atoms): 137 to 149 s each on one H100."]}